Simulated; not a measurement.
{"material": "P6₃/mmc Hf(0001) on C2/c SrSiO₃(10-1)", "family": "metals on semiconductors and insulators", "design": {"substrate": "SrSiO3", "film": "Hf", "fit": 1}, "method": "One abrupt interface between two stoichiometric slabs in vacuum, at 0 K, with the film strained to the substrate. Indices are on the axes of each space group's standard setting. Each crystal was relaxed beforehand in r²SCAN+rVV10 in VASP. The learned potential PET-MAD ranked its faces and endings, and with D3 chose the arrangement, and but for magnetic metals and some other magnets set the film's thinning and inner displacements and each slab's far face, which DFT holds as they are. r²SCAN+rVV10 in our DFT code (PAW, 480 eV, dipole correction) relaxed up to 6 Å on each side of the interface, and the same atoms of each slab alone, for up to three pairs of endings. The values are those of the pair with the highest work of separation less the cost of its two cuts, which is the potential's less what the bare slabs gain in DFT. Band edges are those of the unstrained bulk crystals in HSE06, plus any spin–orbit shift from r²SCAN in VASP, lined up by the atoms' potentials in each slab's middle, and followed to the interface along any field there.", "check_against_measurements": {"summary": "The barriers were compared with published measurements on 249 pairs, whatever face was measured and with a pair's two barriers related by its measured gap, and were 0.45 eV off for electrons and 0.53 for holes (root mean square), with the largest misses on wide gaps. Their differences between two substrates under one metal beat predicting none, though for electrons only narrowly without the gaps of over 5 eV, but those between two metals on one substrate didn't: they were 0.44 eV off against 0.38, though 70% of those measured at 0.2 eV or more had the right sign. The works were compared with those of 62 pairs, mostly from liquid drops on ceramics or glass and then raised by 28% (the median by which the solid metals' calculated surface energies exceed their liquids' measured surface tensions), and were 0.76 J/m² too high on average, most of all on nitrides, SiC and diamond, and their differences were worse than predicting none (1.04 against 0.54 J/m²). The dipole is unchecked. Where two metals' barriers were calculated to differ by 0.65 eV or more, the measured difference was typically a third of that, so a ranking of metals is the calculation's, and may not hold in real contacts. The 25 electron barriers that were calculated at 0.6 eV or less, with 1.5 eV or more for holes, were 0.5 eV too low on average. About a fifth of the library was added after this comparison: most of its magnets, ordered alloys and semimetals, every crystal of over 24 atoms, and those with Pr, Nd or a noble gas. Eleven electron barriers with those metals, seven of them Cr's, were then 0.77 eV off, or 0.43 without Cr on BN, which was 2.2 eV too low. Three more were stopped unfinished.", "properties": {"electron barrier": {"bar": "missed, with an error in a change of substrate of 0.63 eV, against a bar of 0.40 and 1.31 for predicting no change", "least_change_taken_as_resolved": "0.65 eV"}, "hole barrier": {"bar": "missed, with an error in a change of substrate of 0.80 eV, against a bar of 0.40 and 1.71 for predicting no change", "least_change_taken_as_resolved": "0.8 eV"}}, "failed": {"a barrier's change between two metals on one substrate": "an error of 0.44 eV, against a bar of 0.40 and 0.38 for predicting no change", "work of separation": "an error in a change of 1.04 J/m², against a bar of 0.45 and 0.54 for predicting no change"}}, "known_limit": "Against measurements of liquid metals on crystals with a gap, this method's works of separation did worse than predicting no change. They are those of ideal, clean faces, and can be many times the measured ones, above all on diamond, SiC and nitrides.", "warnings": ["Only those faces of SrSiO₃ that have small cells were tried, so it may have one of lower energy.", "Nothing tests how far the two crystals would react in time, or whether this interface could be grown. Other faces, endings or oxygen contents can give very different values."], "substrate": {"formula": "SrSiO3", "space_group": "C2/c", "lattice_lengths_A": [12.29, 7.119, 10.878], "face": "(10-1)", "cells_in_the_ending": 1, "outer_planes_before_relaxing": "O₂, Sr₂ at 1.0 Å, Si₂O₂ at 1.5 Å, O₄ at 1.7 Å", "on_the_relaxed_bare_face": "each element's outermost atom lies at a depth of 0.0 Å for O, 1.0 Å for Sr and 1.2 Å for Si", "hse06_gap_eV": 6.46, "r2scan_rvv10_gap_without_spin_orbit_coupling_eV": 5.24, "spin_orbit_coupling_included": true, "bare_ionisation_energy_eV": 8.01, "bare_electron_affinity_eV": 1.55}, "film": {"formula": "Hf", "space_group": "P6_3/mmc", "lattice_lengths_A": [3.183, 3.183, 5.022], "face": "(0001)", "cells_in_the_ending": 1, "outer_planes_before_relaxing": "Hf, Hf at 2.5 Å", "note": "The lattice lengths are the unstrained crystal's, and the bare levels the strained film's.", "bare_work_function_eV": 4.58}, "fit": "21 cells of Hf(0001) on 2 of SrSiO₃(10-1), with [1-320] along [010], in 186.4 Å² and 345 atoms; the film is strained by +3.6% and −2.4% in the plane and −0.5% along its normal", "values": {"electron_barrier_eV": 0.92, "hole_barrier_eV": 5.54, "work_of_separation_J_per_m2": 1.21, "shortest_distance_across_A": 2.19, "interface_dipole_eV": 2.11}, "standard_errors": {}, "definitions": {"electron_barrier_eV": "The substrate's conduction edge less the Fermi level.", "hole_barrier_eV": "The Fermi level less the substrate's valence edge.", "work_of_separation_J_per_m2": "The energy to part the interface into two relaxed slabs, with the film still strained.", "shortest_distance_across_A": "The shortest distance between an atom of the substrate and one of the film.", "interface_dipole_eV": "How far joining raises the film's levels against the substrate's, from where a common vacuum level puts them."}, "search": ["the learned potential PET-MAD, with D3's dispersion, relaxed 32 placings, and has a work of separation of 1.34 J/m² for this one", "SrSiO₃ ends, before relaxing and in one cell of its face, in O₂, Sr₂ at 1.0 Å, Si₂O₂ at 1.5 Å, O₄ at 1.7 Å", "Hf ends, before relaxing and in one cell of its face, in Hf, Hf at 2.5 Å"], "other_endings": [], "bonding": "shortest distance across 2.19 Å (Hf–O, the film's atom first); contacts within 1.17 times their covalent radii and 0.7 Å of both atoms' shortest: Hf–O 8.0 per nm² at 2.19–2.62 Å, Hf–Sr 2.7 per nm² at 3.15–4.26 Å, Hf–Si 0.5 per nm² at 3.23 Å", "structure": {"cell_A": [[-14.239, 0.0, 0.0], [-7.119, -13.089, 0.0], [0.0, 0.0, 44.8]], "symbols": "O O Sr Sr Si Si O O O O O O Sr Sr Si Si O O O O O O O O Si Si Sr Sr O O O O Sr Sr Si Si O O O O O O Sr Sr Si Si O O O O O O O O Si Si Sr Sr O O O O Sr Sr Si Si O O O O O O Sr Sr Si Si O O O O O O O O Si Si Sr Sr O O O O Sr Sr Si Si O O O O O O Sr Sr Si Si O O O O O O O O Si Si Sr Sr O O O O Sr Sr Si Si O O O O O O Sr Sr Si Si O O O O O O O O Si Si Sr Sr O O O O Sr Sr Si Si O O O O O O Sr Sr Si Si O O O O O O O O Si Si Sr Sr O O O O Sr Sr Si Si O O O O O O Sr Sr Si Si O O O O O O O O Si Si Sr Sr O O O O Sr Sr Si Si O O O O O O Sr Sr Si Si O O O O O O O O Si Si Sr Sr O O Hf Hf Hf Hf Hf Hf Hf Hf Hf Hf Hf Hf Hf Hf Hf Hf Hf Hf Hf Hf Hf Hf Hf Hf Hf Hf Hf Hf Hf Hf Hf Hf Hf Hf Hf Hf Hf Hf Hf Hf Hf Hf Hf Hf Hf Hf Hf Hf Hf Hf Hf Hf Hf Hf Hf Hf Hf Hf Hf Hf Hf Hf Hf Hf Hf Hf Hf Hf Hf Hf Hf Hf Hf Hf Hf Hf Hf Hf Hf Hf Hf Hf Hf Hf Hf Hf Hf Hf Hf Hf Hf Hf Hf Hf Hf Hf Hf Hf Hf Hf Hf Hf Hf Hf Hf", "substrate_atoms": 240, "positions_from_the_learned_potential_A": [[-11.59, -9.08, 7.02], [-13.34, -2.54, 7.02], [-12.27, -4.46, 8.01], [-12.64, -11.01, 8.01], [-11.04, -8.25, 8.24], [-13.88, -1.71, 8.23], [-8.42, -1.76, 8.46], [-9.38, -8.31, 8.46], [-7.63, -10.36, 8.7], [-10.16, -3.82, 8.7], [-11.39, -6.71, 8.57], [-13.52, -0.17, 8.56], [-8.79, -12.48, 9.58], [-9.02, -5.94, 9.58], [-9.42, -2.63, 9.44], [-8.37, -9.17, 9.44], [-13.28, -2.56, 9.59], [-11.64, -9.1, 9.59], [-13.6, -5.08, 10.19], [-11.31, -11.62, 10.19], [-10.19, -1.52, 10.31], [-7.61, -8.06, 10.31], [-9.34, -9.99, 10.55], [-8.46, -3.45, 10.55], [-13.93, -3.59, 10.7], [-10.98, -10.14, 10.71], [-12.58, -7.2, 11.01], [-12.34, -0.66, 11.01], [-7.76, -12.94, 11.67], [-10.04, -6.39, 11.67], [-13.57, -2.99, 12.13], [-11.34, -9.54, 12.13], [-8.84, -8.61, 12.72], [-8.96, -2.07, 12.72], [-7.42, -12.21, 13.05], [-10.38, -5.67, 13.05], [-12.03, -5.79, 13.23], [-12.89, -12.34, 13.23], [-11.14, -1.18, 13.39], [-13.78, -7.73, 13.39], [-7.8, -10.71, 13.42], [-10.0, -4.17, 13.42], [-12.46, -3.35, 14.27], [-12.46, -9.89, 14.27], [-13.05, -6.62, 14.27], [-11.87, -0.07, 14.27], [-9.74, -6.62, 14.27], [-8.06, -0.07, 14.27], [-10.0, -9.07, 15.11], [-7.8, -2.52, 15.11], [-13.78, -5.51, 15.14], [-11.14, -12.06, 15.14], [-12.89, -0.9, 15.3], [-12.03, -7.45, 15.3], [-10.38, -7.57, 15.48], [-7.42, -1.02, 15.48], [-8.96, -11.17, 15.81], [-8.84, -4.63, 15.81], [-11.34, -3.75, 16.42], [-13.58, -10.3, 16.42], [-10.02, -6.84, 16.86], [-7.78, -0.29, 16.86], [-12.4, -12.51, 17.47], [-12.52, -5.96, 17.47], [-10.98, -3.02, 17.8], [-13.94, -9.57, 17.8], [-8.47, -9.69, 17.98], [-9.33, -3.14, 17.98], [-7.58, -5.08, 18.14], [-10.22, -11.62, 18.14], [-11.36, -1.52, 18.18], [-13.56, -8.06, 18.18], [-8.9, -7.24, 19.02], [-8.9, -0.7, 19.02], [-9.49, -10.52, 19.02], [-8.31, -3.97, 19.02], [-13.3, -10.52, 19.02], [-11.62, -3.97, 19.02], [-13.56, -12.97, 19.86], [-11.36, -6.42, 19.86], [-10.22, -9.41, 19.89], [-7.58, -2.86, 19.89], [-9.33, -4.8, 20.05], [-8.47, -11.34, 20.05], [-13.94, -11.46, 20.24], [-10.98, -4.92, 20.24], [-12.51, -1.97, 20.49], [-12.41, -8.52, 20.51], [-7.66, -7.71, 21.31], [-10.12, -1.16, 21.22], [-13.57, -10.74, 21.61], [-11.35, -4.2, 21.62], [-8.78, -3.32, 22.12], [-9.04, -9.83, 22.11], [-7.34, -6.97, 22.68], [-10.46, -0.39, 22.56], [-12.09, -0.56, 22.88], [-12.86, -7.09, 22.76], [-11.15, -9.03, 23.04], [-13.87, -2.44, 23.24], [-7.71, -5.45, 22.96], [-10.13, -11.97, 22.88], [-12.51, -11.13, 23.81], [-12.37, -4.61, 23.83], [-12.97, -1.4, 24.03], [-11.86, -7.87, 23.86], [-9.7, -1.18, 23.82], [-8.07, -7.83, 23.93], [-9.85, -3.72, 24.33], [-7.77, -10.4, 24.2], [-13.57, -0.29, 25.04], [-11.1, -6.68, 24.58], [-12.91, -8.63, 24.92], [-11.86, -2.25, 24.9], [-10.22, -2.3, 24.92], [-7.52, -9.02, 24.94], [-9.0, -5.76, 25.16], [-8.72, -12.4, 24.91], [-9.74, -1.84, 26.41], [-8.17, -8.83, 26.4], [-18.71, -9.08, 7.02], [-6.22, -2.54, 7.02], [-5.15, -4.46, 8.01], [-19.76, -11.01, 8.01], [-18.16, -8.25, 8.24], [-6.76, -1.71, 8.23], [-1.3, -1.76, 8.46], [-16.5, -8.31, 8.46], [-14.75, -10.36, 8.7], [-3.04, -3.82, 8.7], [-4.27, -6.71, 8.57], [-6.4, -0.17, 8.56], [-15.9, -12.48, 9.58], [-16.13, -5.94, 9.58], [-2.3, -2.63, 9.44], [-15.49, -9.17, 9.44], [-6.16, -2.56, 9.59], [-18.76, -9.1, 9.59], [-6.48, -5.08, 10.19], [-18.43, -11.62, 10.19], [-3.07, -1.52, 10.31], [-14.73, -8.06, 10.31], [-16.46, -9.99, 10.55], [-15.58, -3.45, 10.55], [-6.82, -3.59, 10.7], [-18.1, -10.14, 10.71], [-5.46, -7.2, 11.01], [-5.22, -0.66, 11.01], [-14.88, -12.94, 11.67], [-17.16, -6.39, 11.67], [-6.45, -2.99, 12.13], [-18.46, -9.54, 12.13], [-15.96, -8.61, 12.72], [-1.84, -2.07, 12.72], [-14.54, -12.21, 13.05], [-3.26, -5.67, 13.05], [-4.91, -5.79, 13.23], [-20.01, -12.34, 13.23], [-4.02, -1.18, 13.39], [-6.66, -7.73, 13.39], [-14.91, -10.71, 13.42], [-2.88, -4.17, 13.42], [-5.34, -3.35, 14.27], [-19.58, -9.89, 14.27], [-5.93, -6.62, 14.27], [-4.75, -0.07, 14.27], [-16.86, -6.62, 14.27], [-0.94, -0.07, 14.27], [-17.12, -9.07, 15.11], [-14.91, -2.52, 15.11], [-6.66, -5.51, 15.14], [-18.26, -12.06, 15.14], [-5.77, -0.9, 15.3], [-4.91, -7.45, 15.3], [-17.5, -7.57, 15.48], [-14.54, -1.02, 15.48], [-16.08, -11.17, 15.81], [-15.96, -4.63, 15.81], [-4.22, -3.75, 16.42], [-6.46, -10.3, 16.42], [-17.14, -6.84, 16.86], [-0.66, -0.29, 16.86], [-19.52, -12.51, 17.47], [-5.4, -5.96, 17.47], [-3.86, -3.02, 17.8], [-6.82, -9.57, 17.8], [-15.59, -9.69, 17.98], [-2.21, -3.14, 17.98], [-14.7, -5.08, 18.14], [-17.34, -11.62, 18.14], [-4.24, -1.52, 18.18], [-6.44, -8.06, 18.18], [-16.02, -7.24, 19.02], [-1.78, -0.7, 19.02], [-16.61, -10.52, 19.02], [-15.43, -3.97, 19.02], [-6.18, -10.52, 19.02], [-4.5, -3.97, 19.02], [-20.68, -12.97, 19.86], [-4.24, -6.42, 19.86], [-17.34, -9.41, 19.89], [-14.7, -2.86, 19.89], [-16.45, -4.8, 20.05], [-15.59, -11.34, 20.05], [-6.82, -11.46, 20.24], [-3.86, -4.92, 20.24], [-5.39, -1.98, 20.48], [-5.29, -8.51, 20.52], [-14.92, -7.68, 21.26], [-2.87, -1.16, 21.23], [-6.44, -10.75, 21.61], [-4.25, -4.23, 21.62], [-15.91, -3.25, 22.12], [-16.13, -9.81, 22.12], [-14.48, -6.9, 22.56], [-3.33, -0.4, 22.55], [-4.95, -0.6, 22.71], [-5.71, -7.08, 23.04], [-18.25, -9.06, 23.17], [-6.65, -2.53, 23.08], [-14.79, -5.35, 22.84], [-17.27, -11.93, 22.82], [-19.58, -11.17, 23.75], [-5.43, -4.6, 23.81], [-5.99, -1.28, 23.82], [-4.78, -8.01, 24.08], [-2.67, -1.25, 23.87], [-15.17, -7.67, 23.9], [-3.16, -3.74, 24.23], [-14.9, -10.2, 24.29], [-6.81, -0.06, 24.37], [-4.0, -7.02, 25.08], [-5.88, -8.86, 24.99], [-4.97, -1.88, 25.01], [-3.38, -2.32, 24.91], [-14.54, -8.8, 24.94], [-16.18, -5.65, 24.87], [-15.96, -12.19, 24.96], [-2.89, -2.22, 26.45], [-14.97, -8.51, 26.49], [-16.17, -9.78, 37.78], [-16.47, -7.96, 35.38], [-16.16, -9.74, 32.83], [-16.5, -7.98, 30.26], [-16.19, -9.85, 27.86], [-15.15, -6.66, 37.78], [-15.45, -4.84, 35.38], [-15.14, -6.62, 32.83], [-15.46, -4.82, 30.32], [-15.27, -6.63, 27.91], [-14.13, -3.55, 37.78], [-14.43, -1.73, 35.38], [-14.13, -3.5, 32.83], [-14.4, -1.76, 30.19], [-14.09, -3.76, 27.86], [-13.12, -0.43, 37.78], [-20.53, -11.7, 35.38], [-13.11, -0.39, 32.83], [-20.49, -11.77, 30.2], [-13.26, -0.19, 27.27], [-13.12, -9.16, 37.78], [-13.41, -7.34, 35.38], [-13.11, -9.11, 32.83], [-13.43, -7.34, 30.18], [-13.07, -9.17, 27.73], [-12.1, -6.04, 37.78], [-12.4, -4.22, 35.38], [-12.09, -6.0, 32.83], [-12.35, -4.25, 30.29], [-12.01, -5.97, 27.78], [-11.08, -2.92, 37.78], [-11.38, -1.1, 35.38], [-11.07, -2.88, 32.83], [-11.44, -1.13, 30.24], [-11.15, -2.99, 27.84], [-17.18, -12.9, 37.78], [-17.48, -11.08, 35.38], [-17.18, -12.85, 32.83], [-17.47, -11.03, 30.35], [-17.27, -12.83, 27.96], [-10.07, -8.53, 37.78], [-10.36, -6.71, 35.38], [-10.06, -8.49, 32.83], [-10.42, -6.8, 30.37], [-10.01, -8.5, 27.79], [-9.05, -5.42, 37.78], [-9.35, -3.6, 35.38], [-9.04, -5.37, 32.83], [-9.35, -3.4, 30.33], [-9.06, -5.36, 28.3], [-8.03, -2.3, 37.78], [-8.33, -0.48, 35.38], [-8.02, -2.26, 32.83], [-8.35, -0.44, 30.29], [-8.04, -2.22, 27.79], [-14.13, -12.27, 37.78], [-14.43, -10.45, 35.38], [-14.13, -12.23, 32.83], [-14.4, -10.39, 30.24], [-14.08, -12.26, 27.95], [-7.01, -7.91, 37.78], [-7.31, -6.09, 35.38], [-7.01, -7.87, 32.83], [-7.24, -6.06, 30.45], [-7.04, -7.64, 27.92], [-6.0, -4.79, 37.78], [-6.29, -2.97, 35.38], [-5.99, -4.75, 32.83], [-6.29, -2.92, 30.26], [-6.08, -4.7, 27.87], [-4.98, -1.68, 37.78], [-12.4, -12.95, 35.38], [-4.97, -1.63, 32.83], [-12.36, -13.01, 30.26], [-5.03, -1.63, 27.48], [-11.08, -11.65, 37.78], [-11.38, -9.83, 35.38], [-11.07, -11.61, 32.83], [-11.38, -9.81, 30.28], [-11.06, -11.59, 27.92], [-18.2, -7.29, 37.78], [-4.26, -5.47, 35.38], [-3.95, -7.24, 32.83], [-4.25, -5.54, 30.22], [-4.12, -6.96, 27.28], [-2.95, -4.17, 37.78], [-3.24, -2.35, 35.38], [-2.94, -4.13, 32.83], [-3.27, -2.37, 30.28], [-2.98, -4.17, 27.86], [-1.93, -1.06, 37.78], [-9.35, -12.32, 35.38], [-1.92, -1.01, 32.83], [-9.33, -12.28, 30.4], [-1.98, -0.86, 27.95], [-8.03, -11.03, 37.78], [-8.33, -9.21, 35.38], [-8.02, -10.98, 32.83], [-8.32, -9.15, 30.28], [-8.03, -11.01, 27.96], [-19.22, -10.4, 37.78], [-5.28, -8.58, 35.38], [-19.21, -10.36, 32.83], [-5.26, -8.63, 30.2], [-19.13, -10.5, 27.8]], "relaxed_positions_A": [[-11.59, -9.08, 7.02], [-13.34, -2.54, 7.02], [-12.27, -4.46, 8.01], [-12.64, -11.01, 8.01], [-11.04, -8.25, 8.24], [-13.88, -1.71, 8.23], [-8.42, -1.76, 8.46], [-9.38, -8.31, 8.46], [-7.63, -10.36, 8.7], [-10.16, -3.82, 8.7], [-11.39, -6.71, 8.57], [-13.52, -0.17, 8.56], [-8.79, -12.48, 9.58], [-9.02, -5.94, 9.58], [-9.42, -2.63, 9.44], [-8.37, -9.17, 9.44], [-13.28, -2.56, 9.59], [-11.64, -9.1, 9.59], [-13.6, -5.08, 10.19], [-11.31, -11.62, 10.19], [-10.19, -1.52, 10.31], [-7.61, -8.06, 10.31], [-9.34, -9.99, 10.55], [-8.46, -3.45, 10.55], [-13.93, -3.59, 10.7], [-10.98, -10.14, 10.71], [-12.58, -7.2, 11.01], [-12.34, -0.66, 11.01], [-7.76, -12.94, 11.67], [-10.04, -6.39, 11.67], [-13.57, -2.99, 12.13], [-11.34, -9.54, 12.13], [-8.84, -8.61, 12.72], [-8.96, -2.07, 12.72], [-7.42, -12.21, 13.05], [-10.38, -5.67, 13.05], [-12.03, -5.79, 13.23], [-12.89, -12.34, 13.23], [-11.14, -1.18, 13.39], [-13.78, -7.73, 13.39], [-7.8, -10.71, 13.42], [-10.0, -4.17, 13.42], [-12.46, -3.35, 14.27], [-12.46, -9.89, 14.27], [-13.05, -6.62, 14.27], [-11.87, -0.07, 14.27], [-9.74, -6.62, 14.27], [-8.06, -0.07, 14.27], [-10.0, -9.07, 15.11], [-7.8, -2.52, 15.11], [-13.78, -5.51, 15.14], [-11.14, -12.06, 15.14], [-12.89, -0.9, 15.3], [-12.03, -7.45, 15.3], [-10.38, -7.57, 15.48], [-7.42, -1.02, 15.48], [-8.96, -11.17, 15.81], [-8.84, -4.63, 15.81], [-11.34, -3.75, 16.42], [-13.58, -10.3, 16.42], [-10.02, -6.84, 16.86], [-7.78, -0.29, 16.86], [-12.4, -12.51, 17.47], [-12.52, -5.96, 17.47], [-10.98, -3.02, 17.8], [-13.94, -9.57, 17.8], [-8.47, -9.69, 17.98], [-9.33, -3.14, 17.98], [-7.58, -5.08, 18.14], [-10.22, -11.62, 18.14], [-11.36, -1.52, 18.18], [-13.56, -8.06, 18.18], [-8.9, -7.24, 19.02], [-8.9, -0.7, 19.02], [-9.49, -10.52, 19.02], [-8.31, -3.97, 19.02], [-13.3, -10.52, 19.02], [-11.62, -3.97, 19.02], [-13.56, -12.97, 19.86], [-11.36, -6.42, 19.86], [-10.22, -9.41, 19.89], [-7.58, -2.86, 19.89], [-9.33, -4.8, 20.05], [-8.47, -11.34, 20.05], [-13.94, -11.46, 20.24], [-10.98, -4.92, 20.24], [-12.53, -1.98, 20.6], [-12.41, -8.54, 20.57], [-7.65, -7.7, 21.31], [-10.11, -1.12, 21.2], [-13.56, -10.73, 21.6], [-11.36, -4.18, 21.6], [-8.78, -3.29, 22.16], [-9.02, -9.82, 22.14], [-7.34, -6.96, 22.69], [-10.45, -0.35, 22.56], [-12.08, -0.51, 22.87], [-12.89, -7.08, 22.68], [-11.18, -9.01, 22.91], [-13.84, -2.39, 23.12], [-7.72, -5.43, 22.92], [-10.07, -11.95, 22.84], [-12.48, -11.11, 23.8], [-12.38, -4.61, 23.82], [-12.99, -1.37, 24.0], [-11.86, -7.85, 23.77], [-9.71, -1.18, 23.81], [-8.04, -7.83, 23.94], [-9.87, -3.71, 24.31], [-7.75, -10.39, 24.17], [-13.63, -0.29, 25.02], [-11.06, -6.65, 24.4], [-12.9, -8.6, 24.84], [-11.89, -2.23, 24.86], [-10.25, -2.29, 24.92], [-7.47, -9.03, 24.94], [-9.03, -5.76, 25.12], [-8.77, -12.33, 24.98], [-9.79, -1.81, 26.4], [-8.07, -8.91, 26.44], [-18.71, -9.08, 7.02], [-6.22, -2.54, 7.02], [-5.15, -4.46, 8.01], [-19.76, -11.01, 8.01], [-18.16, -8.25, 8.24], [-6.76, -1.71, 8.23], [-1.3, -1.76, 8.46], [-16.5, -8.31, 8.46], [-14.75, -10.36, 8.7], [-3.04, -3.82, 8.7], [-4.27, -6.71, 8.57], [-6.4, -0.17, 8.56], [-15.9, -12.48, 9.58], [-16.13, -5.94, 9.58], [-2.3, -2.63, 9.44], [-15.49, -9.17, 9.44], [-6.16, -2.56, 9.59], [-18.76, -9.1, 9.59], [-6.48, -5.08, 10.19], [-18.43, -11.62, 10.19], [-3.07, -1.52, 10.31], [-14.73, -8.06, 10.31], [-16.46, -9.99, 10.55], [-15.58, -3.45, 10.55], [-6.82, -3.59, 10.7], [-18.1, -10.14, 10.71], [-5.46, -7.2, 11.01], [-5.22, -0.66, 11.01], [-14.88, -12.94, 11.67], [-17.16, -6.39, 11.67], [-6.45, -2.99, 12.13], [-18.46, -9.54, 12.13], [-15.96, -8.61, 12.72], [-1.84, -2.07, 12.72], [-14.54, -12.21, 13.05], [-3.26, -5.67, 13.05], [-4.91, -5.79, 13.23], [-20.01, -12.34, 13.23], [-4.02, -1.18, 13.39], [-6.66, -7.73, 13.39], [-14.91, -10.71, 13.42], [-2.88, -4.17, 13.42], [-5.34, -3.35, 14.27], [-19.58, -9.89, 14.27], [-5.93, -6.62, 14.27], [-4.75, -0.07, 14.27], [-16.86, -6.62, 14.27], [-0.94, -0.07, 14.27], [-17.12, -9.07, 15.11], [-14.91, -2.52, 15.11], [-6.66, -5.51, 15.14], [-18.26, -12.06, 15.14], [-5.77, -0.9, 15.3], [-4.91, -7.45, 15.3], [-17.5, -7.57, 15.48], [-14.54, -1.02, 15.48], [-16.08, -11.17, 15.81], [-15.96, -4.63, 15.81], [-4.22, -3.75, 16.42], [-6.46, -10.3, 16.42], [-17.14, -6.84, 16.86], [-0.66, -0.29, 16.86], [-19.52, -12.51, 17.47], [-5.4, -5.96, 17.47], [-3.86, -3.02, 17.8], [-6.82, -9.57, 17.8], [-15.59, -9.69, 17.98], [-2.21, -3.14, 17.98], [-14.7, -5.08, 18.14], [-17.34, -11.62, 18.14], [-4.24, -1.52, 18.18], [-6.44, -8.06, 18.18], [-16.02, -7.24, 19.02], [-1.78, -0.7, 19.02], [-16.61, -10.52, 19.02], [-15.43, -3.97, 19.02], [-6.18, -10.52, 19.02], [-4.5, -3.97, 19.02], [-20.68, -12.97, 19.86], [-4.24, -6.42, 19.86], [-17.34, -9.41, 19.89], [-14.7, -2.86, 19.89], [-16.45, -4.8, 20.05], [-15.59, -11.34, 20.05], [-6.82, -11.46, 20.24], [-3.86, -4.92, 20.24], [-5.39, -2.0, 20.57], [-5.26, -8.53, 20.63], [-14.95, -7.67, 21.2], [-2.82, -1.15, 21.21], [-6.41, -10.76, 21.6], [-4.27, -4.22, 21.6], [-15.92, -3.24, 22.14], [-16.12, -9.8, 22.16], [-14.51, -6.88, 22.51], [-3.26, -0.4, 22.54], [-4.88, -0.61, 22.67], [-5.7, -7.04, 23.03], [-18.26, -9.0, 23.07], [-6.6, -2.51, 22.99], [-14.83, -5.34, 22.79], [-17.24, -11.9, 22.81], [-19.55, -11.16, 23.79], [-5.46, -4.56, 23.84], [-5.95, -1.28, 23.78], [-4.77, -7.99, 24.06], [-2.63, -1.25, 23.87], [-15.18, -7.68, 23.84], [-3.13, -3.74, 24.18], [-14.88, -10.2, 24.28], [-6.78, -0.04, 24.26], [-3.97, -7.03, 25.08], [-5.83, -8.87, 24.97], [-4.94, -1.91, 24.97], [-3.34, -2.34, 24.91], [-14.53, -8.78, 24.9], [-16.19, -5.65, 24.88], [-15.89, -12.22, 24.98], [-2.81, -2.29, 26.44], [-14.97, -8.46, 26.44], [-16.21, -9.74, 37.74], [-16.51, -7.92, 35.34], [-16.21, -9.69, 32.79], [-16.56, -7.92, 30.19], [-16.21, -9.79, 27.85], [-15.2, -6.62, 37.74], [-15.49, -4.8, 35.34], [-15.19, -6.58, 32.79], [-15.47, -4.76, 30.29], [-15.24, -6.59, 27.9], [-14.18, -3.51, 37.74], [-14.48, -1.69, 35.34], [-14.17, -3.46, 32.79], [-14.43, -1.7, 30.16], [-14.1, -3.65, 27.86], [-13.16, -0.39, 37.74], [-20.58, -11.66, 35.34], [-13.15, -0.34, 32.79], [-20.54, -11.73, 30.2], [-13.28, -0.22, 27.28], [-13.16, -9.12, 37.74], [-13.46, -7.3, 35.34], [-13.15, -9.07, 32.79], [-13.45, -7.33, 30.18], [-13.08, -9.13, 27.75], [-12.15, -6.0, 37.74], [-12.44, -4.18, 35.34], [-12.14, -5.95, 32.79], [-12.37, -4.23, 30.29], [-12.05, -5.98, 27.84], [-11.13, -2.88, 37.74], [-11.43, -1.06, 35.34], [-11.12, -2.84, 32.79], [-11.5, -1.09, 30.2], [-11.15, -2.95, 27.88], [-17.23, -12.86, 37.74], [-17.53, -11.04, 35.34], [-17.22, -12.81, 32.79], [-17.48, -11.0, 30.31], [-17.27, -12.83, 27.94], [-10.11, -8.49, 37.74], [-10.41, -6.67, 35.34], [-10.1, -8.45, 32.79], [-10.42, -6.77, 30.3], [-10.04, -8.56, 27.82], [-9.09, -5.38, 37.74], [-9.39, -3.56, 35.34], [-9.09, -5.33, 32.79], [-9.36, -3.35, 30.32], [-9.09, -5.28, 28.23], [-8.08, -2.26, 37.74], [-8.38, -0.44, 35.34], [-8.07, -2.21, 32.79], [-8.38, -0.43, 30.29], [-8.04, -2.19, 27.79], [-14.18, -12.23, 37.74], [-14.48, -10.41, 35.34], [-14.17, -12.19, 32.79], [-14.43, -10.32, 30.24], [-14.13, -12.24, 27.99], [-7.06, -7.87, 37.74], [-7.36, -6.05, 35.34], [-7.05, -7.82, 32.79], [-7.3, -5.98, 30.41], [-7.15, -7.63, 27.95], [-6.04, -4.75, 37.74], [-6.34, -2.93, 35.34], [-6.04, -4.71, 32.79], [-6.31, -2.87, 30.2], [-6.08, -4.73, 27.91], [-5.03, -1.64, 37.74], [-12.44, -12.91, 35.34], [-5.02, -1.59, 32.79], [-12.38, -12.98, 30.24], [-5.02, -1.62, 27.57], [-11.13, -11.61, 37.74], [-11.43, -9.79, 35.34], [-11.12, -11.56, 32.79], [-11.43, -9.76, 30.26], [-11.08, -11.58, 27.93], [-18.25, -7.25, 37.74], [-4.31, -5.43, 35.34], [-4.0, -7.2, 32.79], [-4.3, -5.52, 30.23], [-4.13, -7.05, 27.3], [-2.99, -4.13, 37.74], [-3.29, -2.31, 35.34], [-2.98, -4.08, 32.79], [-3.32, -2.32, 30.25], [-3.03, -4.18, 27.91], [-1.98, -1.01, 37.74], [-9.39, -12.28, 35.34], [-1.97, -0.97, 32.79], [-9.37, -12.2, 30.36], [-2.03, -0.88, 27.96], [-8.08, -10.99, 37.74], [-8.38, -9.17, 35.34], [-8.07, -10.94, 32.79], [-8.36, -9.13, 30.29], [-8.06, -10.94, 27.96], [-19.27, -10.36, 37.74], [-5.32, -8.54, 35.34], [-19.26, -10.32, 32.79], [-5.29, -8.57, 30.14], [-19.15, -10.48, 27.82]], "largest_force_eV_per_A": 0.076}, "run_times": ["structure search with the learned potential PET-MAD and D3 (345 atoms): 1,870 s on 16 vCPUs (AMD EPYC).", "r²SCAN+rVV10 potentials and edges of a bulk crystal in our DFT code (30 atoms): 16 s on 16 vCPUs (AMD EPYC).", "HSE06 band edges of a bulk crystal in our DFT code (30 atoms): 9 s on 60 vCPUs (AMD EPYC).", "r²SCAN+rVV10 relaxation of a slab in our DFT code (345 atoms): 2,293 s on 60 vCPUs (Intel Xeon).", "r²SCAN+rVV10 single point of a slab in our DFT code (345 atoms): 1,102 s on 60 vCPUs (Intel Xeon).", "r²SCAN+rVV10 relaxation of a slab in our DFT code, 2 runs (105 to 240 atoms): 394 to 489 s each on 16 vCPUs (Intel Xeon).", "r²SCAN+rVV10 single point of a slab in our DFT code, 2 runs (105 to 240 atoms): 373 to 478 s each on 16 vCPUs (AMD EPYC, Intel Xeon)."]}